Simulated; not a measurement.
{"what": "One H atom of 5 eV hits bare Si(100), with buckled dimers (p(2×2)), after adding 13.5 F per nm², along the normal, as an ion from a plasma would", "aimed_at": "a point 0.1 Å from the highest Si atom", "series": "Other records change one of the energy, the projectile, the angle, the aim and the surface.", "method": "Born–Oppenheimer dynamics on r²SCAN forces from plane-wave PAW DFT in VASP, at a cutoff of 400 eV, with the PAW files Si_GW, H_GW and F_GW_new, the Γ point, Gaussian smearing of 0.08 eV and no dipole correction. Our script moved the atoms by velocity Verlet, with a varying time step. The slab was relaxed in r²SCAN, to forces of 0.04 eV/Å, and starts at rest, with no thermal or zero-point motion. The H arrives as a neutral atom with 5 eV far from the surface, and stands for an ion that has been neutralised on its way in. It starts spin-polarised, and the total spin is free to change. The atoms at the slab's back are on weak springs, with friction and a mass of at least 16 daltons, so that they take up the shock as a deep solid would. Atoms over 6.1 Å to the side of the first contact have a weaker friction, which takes up what would have spread sideways, unless the projectile has touched them or they're off their sites. Spin-polarised states are tried as atoms come loose. They're also tried every 70 steps while a bond is broken. If a trial's state is lower, and the atom or group that gains the moment is loose, that gets the difference back as motion, having been pulled back by too high a state. Otherwise the difference is lost. Whatever comes clear of the slab is taken out of the cell, and its energy is corrected for the rest of its way by calculating it and the slab apart. The run ends 60 fs after the last atom had 1 eV or was on its way out, or at a limit of time or steps. It goes on for up to 510 fs after the hardest collision while a halogen, or a projectile heavier than He, is driven in and most of the energy is potential, since it may then rebound. If a bond has changed, an atom other than H is over 2 Å from its place, or the slab has gained or lost an atom, it's then relaxed with its back held, which is a sudden quench.", "surface": "The slab was cut from the bulk crystal, with 7 atomic layers and an H-capped back. The lowest 2 layers and their H are held. The p(2×2) buckling stands in for the real face's closely related c(4×2). The modified layer is the lowest of 15,369 structures that a search on learned potentials tried, of which r²SCAN+rVV10 in our DFT code relaxed and ranked the best. It needn't be the form that a plasma leaves. For this impact it was repeated sideways, to 2 times the area. The cell is Si₁₁₂F₃₂H₃₂, over 236 Å², and 10.9 Å thick. Here only 64 atoms count as its back, and the rest are free. Before the impact, as judged by distance, 32 of the cell's 32 F atoms are already bonded to the host (as 4 SiF, 8 SiF₂ and 4 SiF₃).", "known_errors": "This is one trajectory, and no yield or mean. The first collision changes smoothly with the aim and the energy, but what leaves and what damage stays can change wholly with a shift of a few tenths of an Å, as a real surface's vibrations would bring. The surface is undamaged, where one under a plasma is soon disordered. The electrons stay in their ground state, so an ion's neutralisation energy and any heating of the electrons are left out. Along the part of its path that lies no more than 1 Å outside the slab, Lindhard and Scharff's formula puts the projectile's loss to them at 0.2 eV (4% of its energy), which is only a rough guide for so slow an atom. The usual cells' sizes and frictions were tested with the learned potential NEP89 and a ZBL repulsion, on 780 impacts of Ar at 25 to 75 eV on 13 surfaces, against cells of about 800 to 1,500 atoms, which for the amorphous ones were wider but no deeper. The projectile's fate was the same in 97%, and the energy that it kept differed by a mean 0.4% of the impact's. Where either cell lost an atom off its top, both lost as many in about 70%. The counts of broken bonds differed by 28% of their mean. This sort of impact hasn't been checked against measurements.", "depths": "Depths count down from the host's top, which is the highest atom of its own elements in the slab at rest, outside any loose molecule, and are negative above that. Bonds are judged by distance.", "first_atoms_near_the_line_of_flight_in_r²SCAN": [{"atom": "F", "depth_Å": -0.78, "off_the_line_by_Å": 1.3, "bonded_to": "1 Si", "its_shortest_bond_Å": 1.6, "Bader_charge_e": -0.83}, {"atom": "F", "depth_Å": -0.59, "off_the_line_by_Å": 1.5, "bonded_to": "1 Si", "its_shortest_bond_Å": 1.59, "Bader_charge_e": -0.83}, {"atom": "Si", "depth_Å": 0.0, "off_the_line_by_Å": 0.1, "bonded_to": "2 Si and 2 F", "its_shortest_bond_Å": 1.59, "Bader_charge_e": 1.69}, {"atom": "Si", "depth_Å": 2.37, "off_the_line_by_Å": 0.18, "bonded_to": "4 Si", "its_shortest_bond_Å": 2.33}], "outcome_in_r²SCAN": "The H is reflected, and keeps 4.46 eV (89.2% of its energy). Nothing else leaves within 85 fs. No bond is left broken or new.", "the_trajectory_in_r²SCAN": {"fs": 85, "steps": 105, "the_projectile's_greatest_depth_Å": -1.1, "its_closest_approaches_Å": {"F": 1.44, "Si": 1.11}, "what_came_clear": [{"what": "H", "through": "the top", "clear_after_fs": 24, "kinetic_energy_far_away_eV": 4.46, "degrees_from_the_normal": 47, "turned_by_degrees": 133, "cost_of_the_rest_of_its_way_when_taken_out_eV": 0.01}], "greatest_kinetic_energy_of_one_of_the_slab's_atoms_eV": {"Si": {"in_the_trajectory": 0.24, "from_a_head-on_collision_of_two_free_atoms": 0.67}, "F": {"in_the_trajectory": 0.16, "from_a_head-on_collision_of_two_free_atoms": 0.96}}, "where_the_energy_is_at_the_end_eV": {"the_motion_of_all_that_left": 4.46, "the_motion_of_all_that_stayed": 0.31, "potential_energy": 0.19, "taken_up_by_friction": 0.0, "lost_by_the_total's_error": 0.03}, "some_steps": {"columns": ["fs", "the projectile's depth, Å", "its kinetic energy, eV", "its nearest atom, Å", "the slab's kinetic energy, eV", "the potential energy, eV"], "rows": [[0.3, -3.34, 5.02, "F 2.86", 0.0, -0.02], [2.3, -2.71, 4.99, "F 2.32", 0.0, 0.01], [4.4, -2.08, 4.72, "F 1.84", 0.0, 0.28], [6.8, -1.4, 3.28, "Si 1.40", 0.02, 1.69], [8.9, -1.1, 0.66, "Si 1.11", 0.2, 4.17], [10.5, -1.3, 3.69, "Si 1.37", 0.41, 0.88], [12.7, -1.74, 4.73, "Si 1.97", 0.39, -0.14], [14.8, -2.17, 4.6, "F 2.45", 0.3, 0.08], [16.9, -2.59, 4.5, "F 2.35", 0.23, 0.24], [19.1, -3.02, 4.48, "F 2.42", 0.19, 0.3], [21.2, -3.45, 4.48, "F 2.65", 0.2, 0.29], [23.4, -3.88, 4.47, "F 2.99", 0.23, 0.25], [64.5, null, null, null, 0.23, 0.28]]}}, "the_hardest_collision": {"about": "The step with the greatest force on the projectile, before anything had left. Its potential energy counts from the slab at rest and the projectile far away, and is a single point in each method on r²SCAN's structures. ", "fs": 8.9, "depth_Å": -1.1, "nearest_atom": "Si", "distance_Å": 1.11, "r²SCAN_force_eV_per_Å": 18.4, "the_projectile's_kinetic_energy_eV": 0.66, "potential_energy_eV": {"r²SCAN": 4.17, "r²SCAN+rVV10": 4.14, "PBEsol": 3.97, "RPBE": 4.3}, "the_methods'_spread": "0.33 eV, which is 7% of the impact's energy"}, "starting_structure": {"about": "36 atoms at and beneath the first contact, relaxed in r²SCAN. All places are in Cartesian Å, with x and y from the aim, and z from the host's top. The line of flight crosses x = y = 0 at z = 0.00.", "cell": [[10.872, 10.872, 0.0], [-10.872, 10.872, 0.0], [0.0, 0.0, 24.9]], "r²SCAN_gap_on_these_k-points_eV": 1.62, "atoms": ["F -1.68 -3.01 0.98", "F 3.28 2.53 0.93", "F 1.29 -0.11 0.78", "F 1.56 -3.60 0.70", "F -0.86 1.23 0.59", "F -0.97 4.36 0.53", "F 4.32 -0.94 0.50", "F -3.47 1.03 0.39", "F 2.15 4.71 0.37", "Si -0.09 -0.03 0.00", "Si -1.03 -2.13 -0.19", "Si 2.54 3.30 -0.23", "F -4.46 -3.15 -0.53", "F 1.13 2.60 -0.54", "Si 1.05 -3.25 -0.78", "F -2.50 -4.98 -0.81", "Si -4.03 1.87 -0.85", "Si -1.37 4.74 -0.96", "F 2.97 0.66 -1.01", "Si 3.97 -0.62 -1.02", "Si 2.79 -2.31 -2.12", "Si -2.49 3.08 -2.14", "Si 0.28 -4.99 -2.16", "Si -5.19 0.40 -2.23", "Si 3.51 3.65 -2.31", "Si -1.87 -1.82 -2.35", "Si -0.17 -0.07 -2.37", "Si -3.75 -0.93 -3.48", "Si -1.14 1.74 -3.52", "Si 4.38 1.84 -3.56", "Si -1.04 -3.63 -3.59", "Si 1.58 -0.97 -3.61", "Si 0.27 3.14 -4.81", "Si 2.95 0.48 -4.86", "Si -2.50 0.44 -4.92", "Si 0.29 -2.33 -5.00"]}, "run_times": ["r²SCAN relaxation in VASP (176 atoms): 3,871 s on 32 vCPUs (AMD EPYC).", "single points of a free atom or molecule in VASP, in several spin states (r²SCAN) (1 atoms): 30 s on 16 vCPUs (AMD EPYC).", "a leg of a r²SCAN trajectory in VASP, 3 runs (177 atoms): 2,006 to 7,409 s each on 32 vCPUs (AMD EPYC, Intel Xeon).", "single points in VASP (r²SCAN, r²SCAN+rVV10, PBEsol, RPBE), 2 runs (176 to 177 atoms): 600 to 890 s each on 32 vCPUs (AMD EPYC).", "single points of a free atom or molecule in VASP, in several spin states (r²SCAN, r²SCAN+rVV10, PBEsol, RPBE) (1 atoms): 65 s on 16 vCPUs (AMD EPYC).", "r²SCAN single point in VASP, with Bader's charges by critic2 (176 atoms): 1,008 s on 32 vCPUs (AMD EPYC)."]}